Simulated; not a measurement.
{"material": "P6₃mc ZnS(0001)A [4H polytype] on P-3m1 La₂O₃(0001)", "family": "junctions of semiconductors and insulators", "design": {"substrate": "La2O3", "film": "ZnS P6_3mc", "fit": 1}, "method": "One abrupt interface between two stoichiometric slabs in vacuum, at 0 K, with the film strained to the substrate. Indices are on the axes of each space group's standard setting. Each crystal was relaxed beforehand in r²SCAN+rVV10 in VASP. The learned potential PET-MAD ranked its faces and endings, and with D3 chose the arrangement, and but for magnetic metals and some other magnets set the film's thinning and inner displacements and each slab's far face, which DFT holds as they are. r²SCAN+rVV10 in our DFT code (PAW, 480 eV, dipole correction) relaxed up to 6 Å on each side of the interface, and the same atoms of each slab alone, for up to three pairs of endings. The values are those of the pair with the highest work of separation less the cost of its two cuts, which is the potential's less what the bare slabs gain in DFT. Band edges are those of the unstrained bulk crystals in HSE06, plus any spin–orbit shift from r²SCAN in VASP, lined up by the atoms' potentials in each slab's middle, and followed to the interface along any field there.", "check_against_measurements": {"summary": "The valence offsets were compared with published measurements on 103 pairs, whatever face was measured, and the conduction offsets on 40, many of them derived from measured gaps. They were 0.91 and 0.93 eV off (root mean square). Half of the valence offsets were within 0.38 eV, but 19 missed by over 1 eV, and the worst by 3.9 eV. Sorted afterwards, those with a face that is said to be made neutral by a partly filled plane, or with a warning of a field, did no better than predicting no change, and those with a gap of over 6 eV were about 1.2 eV off. The work and the dipole are unchecked. About a fifth of the library was added after this comparison: most of its magnets, ordered alloys and semimetals, every crystal of over 24 atoms, and those with Pr, Nd or a noble gas.", "properties": {"valence offset": {"bar": "missed, with a mean error in a change of 0.92 eV, against a bar of 0.35 and 1.76 for predicting no change", "least_change_taken_as_resolved": "0.95 eV"}, "conduction offset": {"bar": "missed, with a mean error in a change of 0.70 eV, against a bar of 0.35 and 1.42 for predicting no change", "least_change_taken_as_resolved": "0.95 eV"}}}, "warnings": ["Nothing tests how far the two crystals would react in time, or whether this interface could be grown. Other faces, endings or oxygen contents can give very different values."], "caution": "Some of these results are doubtful; see the notes after them.", "substrate": {"formula": "La2O3", "space_group": "P-3m1", "lattice_lengths_A": [3.924, 3.924, 6.077], "face": "(0001)", "cells_in_the_ending": 1, "outer_planes_before_relaxing": "O, La at 0.7 Å, O at 2.1 Å", "on_the_relaxed_bare_face": "each element's outermost atom lies at a depth of 0.0 Å for O and 0.6 Å for La", "hse06_gap_eV": 5.27, "r2scan_rvv10_gap_without_spin_orbit_coupling_eV": 4.18, "spin_orbit_coupling_included": true, "bare_ionisation_energy_eV": 6.37, "bare_electron_affinity_eV": 1.09}, "film": {"formula": "ZnS", "space_group": "P6_3mc", "lattice_lengths_A": [3.796, 3.796, 12.425], "face": "(0001)A", "cells_in_the_ending": 4, "outer_planes_before_relaxing": "S, Zn₄ at 2.3 Å", "on_the_relaxed_bare_face": "each element's outermost atom lies at a depth of 0.0 Å for S and 1.4 Å for Zn", "note": "The lattice lengths are the unstrained crystal's, and the bare levels the strained film's.", "hse06_gap_eV": 3.44, "r2scan_rvv10_gap_without_spin_orbit_coupling_eV": 2.73, "spin_orbit_coupling_included": true, "bare_ionisation_energy_eV": 6.88, "bare_electron_affinity_eV": 3.44}, "fit": "4 cells of ZnS(0001)A on 4 of La₂O₃(0001), with [2-1-10] along [11-20], in 53.3 Å² and 124 atoms; the film is strained by +3.4% and +3.4% in the plane and −2.0% along its normal", "values": {"valence_offset_eV": 1.24, "conduction_offset_eV": -0.59, "work_of_separation_J_per_m2": 1.03, "shortest_distance_across_A": 1.99, "interface_dipole_eV": 1.76, "alignment": "straddling (type I), with the lower conduction edge in ZnS and the higher valence edge in ZnS"}, "standard_errors": {"work_of_separation_J_per_m2": 0.01, "valence_offset_eV": 0.05, "conduction_offset_eV": 0.05, "interface_dipole_eV": 0.08}, "definitions": {"valence_offset_eV": "The film's valence edge less the substrate's.", "conduction_offset_eV": "The film's conduction edge less the substrate's.", "work_of_separation_J_per_m2": "The energy to part the interface into two relaxed slabs, with the film still strained.", "shortest_distance_across_A": "The shortest distance between an atom of the substrate and one of the film.", "interface_dipole_eV": "How far joining raises the film's levels against the substrate's, from where a common vacuum level puts them.", "standard_errors": "Rough allowances for tied endings, a field in a slab, charge in r²SCAN's bands or a semimetal's gap on the k-mesh. They aren't statistical, and leave out the method's own error."}, "search": ["the learned potential PET-MAD, with D3's dispersion, relaxed 32 placings of 2 pairs of endings, and has a work of separation of 1.16 J/m² for this one", "La₂O₃ ends, before relaxing and in one cell of its face, in O, La at 0.7 Å, O at 2.1 Å", "ZnS(0001)A is made neutral by a partly filled outer plane, and ends, before relaxing and in 4 cells of its face, in S, Zn₄ at 2.3 Å", "this ZnS is the 4H polytype, with four planes of anions to a repeat"], "other_endings": ["in the same DFT with ZnS ending in another arrangement of the same planes, which ranks 0.03 J/m² behind: valence offset +1.35 eV, conduction offset −0.49 eV, dipole +1.92 eV and work of separation 1.01 J/m², with a bare ionisation energy of 6.94 eV for ZnS and Zn–O nearest across (its joined cell's furthest atom, of S, moved 1.88 Å; less sure, for a rearranged joined cell and a rearranged bare slab)", "another pair of endings ties with the first, in this ranking or in the potential's alone, so its values could have come first"], "bonding": "shortest distance across 1.99 Å (Zn–O, the film's atom first); contacts within 1.17 times their covalent radii and 0.7 Å of both atoms' shortest: Zn–O 5.6 per nm² at 1.99 Å, S–La 7.5 per nm² at 2.83–3.53 Å", "structure": {"cell_A": [[7.848, 0.0, 0.0], [-3.924, 6.797, 0.0], [0.0, 0.0, 56.0]], "symbols": "O La O La O O La O La O O La O La O O La O La O O La O La O O La O La O O La O La O O La O La O O La O La O O La O La O O La O La O O La O La O S S S Zn Zn Zn Zn S S S S Zn Zn Zn Zn S S S S Zn Zn Zn Zn S S S S Zn Zn Zn Zn S S S S Zn Zn Zn Zn S S S S Zn Zn Zn Zn S S S S Zn Zn Zn Zn S S S S Zn Zn Zn Zn S", "substrate_atoms": 60, "positions_from_the_learned_potential_A": [[-0.0, 2.26, 7.37], [1.96, 1.13, 8.0], [0.0, 0.01, 9.54], [-0.0, 2.26, 11.03], [1.96, 1.13, 11.7], [-0.0, 2.27, 13.47], [1.96, 1.13, 14.13], [0.0, 0.0, 15.62], [-0.0, 2.27, 17.11], [1.96, 1.13, 17.77], [0.02, 2.28, 19.66], [1.96, 1.05, 20.26], [-3.54, 6.58, 21.87], [-0.01, 2.26, 23.24], [1.95, 1.23, 24.33], [-1.96, 5.66, 7.37], [-0.0, 4.53, 8.0], [-1.96, 3.4, 9.54], [-1.96, 5.66, 11.03], [0.0, 4.53, 11.7], [-1.96, 5.66, 13.47], [-0.0, 4.53, 14.13], [-1.96, 3.4, 15.62], [-1.96, 5.66, 17.11], [-0.0, 4.53, 17.77], [-1.96, 5.66, 19.45], [-0.07, 4.57, 20.26], [-1.94, 3.82, 21.87], [-1.97, 5.65, 23.42], [0.09, 4.46, 24.34], [3.92, 2.26, 7.37], [5.88, 1.13, 8.0], [3.93, 0.01, 9.54], [3.92, 2.26, 11.03], [5.89, 1.13, 11.7], [3.92, 2.27, 13.47], [5.89, 1.13, 14.13], [3.92, -0.0, 15.62], [3.92, 2.27, 17.11], [5.89, 1.13, 17.77], [3.9, 2.28, 19.66], [5.89, 1.13, 20.19], [-0.4, 6.59, 21.88], [3.9, 2.25, 23.26], [5.87, 1.11, 22.4], [1.96, 5.66, 7.37], [3.92, 4.53, 8.0], [1.96, 3.4, 9.54], [1.96, 5.66, 11.03], [3.93, 4.53, 11.7], [1.96, 5.66, 13.47], [3.92, 4.53, 14.13], [1.96, 3.4, 15.62], [1.96, 5.66, 17.11], [3.92, 4.53, 17.77], [1.96, 5.64, 19.65], [3.99, 4.57, 20.26], [1.96, 3.4, 22.01], [1.96, 5.64, 23.29], [3.82, 4.46, 24.33], [3.95, 4.53, 48.62], [-0.03, 4.53, 48.63], [1.96, 1.08, 48.63], [3.49, 2.49, 47.76], [0.42, 2.49, 47.76], [-1.96, 5.65, 47.82], [1.96, 5.15, 47.76], [3.94, 2.23, 45.5], [-0.02, 2.23, 45.5], [-1.96, 5.64, 45.47], [1.96, 5.66, 45.5], [5.88, 3.39, 44.78], [1.96, 3.37, 44.76], [-0.02, 6.76, 44.78], [3.94, 6.76, 44.78], [5.88, 3.37, 42.44], [1.96, 3.37, 42.44], [-0.0, 6.77, 42.44], [3.92, 6.77, 42.44], [3.92, 2.24, 41.73], [-0.0, 2.24, 41.73], [-1.96, 5.63, 41.73], [1.96, 5.63, 41.73], [3.92, 2.24, 39.4], [-0.0, 2.24, 39.4], [-1.96, 5.63, 39.4], [1.96, 5.63, 39.4], [3.92, 4.5, 38.68], [-0.0, 4.5, 38.68], [1.96, 1.1, 38.68], [5.89, 1.1, 38.68], [3.92, 4.5, 36.35], [-0.0, 4.5, 36.35], [1.96, 1.1, 36.35], [5.88, 1.1, 36.35], [3.92, 2.24, 35.64], [-0.0, 2.24, 35.64], [-1.96, 5.63, 35.64], [1.96, 5.63, 35.64], [3.92, 2.24, 33.31], [-0.0, 2.24, 33.31], [-1.96, 5.63, 33.31], [1.96, 5.63, 33.31], [5.88, 3.37, 32.59], [1.96, 3.37, 32.59], [-0.0, 6.77, 32.59], [3.92, 6.77, 32.59], [5.88, 3.39, 30.23], [1.96, 3.38, 30.32], [-0.02, 6.76, 30.23], [3.94, 6.76, 30.23], [3.88, 2.26, 29.59], [0.04, 2.26, 29.6], [-1.96, 5.64, 29.42], [1.96, 5.6, 29.59], [3.83, 2.29, 27.28], [0.09, 2.3, 27.29], [-1.97, 5.64, 27.01], [1.96, 5.54, 27.27], [3.88, 4.48, 26.31], [0.03, 4.48, 26.32], [1.95, 1.16, 26.31], [5.89, 1.11, 27.1], [5.89, 1.15, 24.93]], "relaxed_positions_A": [[-0.0, 2.26, 7.37], [1.96, 1.13, 8.0], [0.0, 0.01, 9.54], [-0.0, 2.26, 11.03], [1.96, 1.13, 11.7], [0.0, 2.27, 13.47], [1.96, 1.13, 14.13], [0.0, 0.0, 15.62], [0.0, 2.27, 17.11], [1.96, 1.13, 17.77], [0.02, 2.27, 19.66], [1.96, 1.05, 20.27], [-3.56, 6.57, 21.88], [-0.0, 2.26, 23.25], [1.96, 1.23, 24.33], [-1.96, 5.66, 7.37], [-0.0, 4.53, 8.0], [-1.96, 3.4, 9.54], [-1.96, 5.66, 11.03], [0.0, 4.53, 11.7], [-1.96, 5.66, 13.47], [0.0, 4.53, 14.13], [-1.96, 3.4, 15.62], [-1.96, 5.66, 17.11], [0.0, 4.53, 17.77], [-1.96, 5.66, 19.46], [-0.07, 4.57, 20.27], [-1.96, 3.81, 21.88], [-1.96, 5.65, 23.46], [0.09, 4.46, 24.33], [3.92, 2.26, 7.37], [5.88, 1.13, 8.0], [3.93, 0.01, 9.54], [3.92, 2.26, 11.03], [5.89, 1.13, 11.7], [3.92, 2.27, 13.47], [5.89, 1.13, 14.13], [3.92, 0.0, 15.62], [3.92, 2.27, 17.11], [5.89, 1.13, 17.77], [3.9, 2.27, 19.66], [5.89, 1.13, 20.19], [-0.38, 6.58, 21.88], [3.92, 2.25, 23.25], [5.88, 1.12, 22.39], [1.96, 5.66, 7.37], [3.92, 4.53, 8.0], [1.96, 3.4, 9.54], [1.96, 5.66, 11.03], [3.93, 4.53, 11.7], [1.96, 5.66, 13.47], [3.92, 4.53, 14.13], [1.96, 3.4, 15.62], [1.96, 5.66, 17.11], [3.92, 4.53, 17.77], [1.96, 5.64, 19.66], [3.99, 4.57, 20.27], [1.96, 3.39, 21.98], [1.96, 5.65, 23.25], [3.82, 4.46, 24.32], [3.95, 4.54, 48.62], [-0.03, 4.53, 48.63], [1.96, 1.09, 48.63], [3.49, 2.5, 47.76], [0.42, 2.5, 47.76], [-1.96, 5.66, 47.82], [1.96, 5.16, 47.76], [3.93, 2.24, 45.5], [-0.02, 2.24, 45.5], [-1.96, 5.65, 45.47], [1.96, 5.66, 45.5], [5.88, 3.4, 44.78], [1.96, 3.38, 44.76], [-0.02, 6.77, 44.78], [3.94, 6.77, 44.78], [5.88, 3.38, 42.44], [1.96, 3.38, 42.44], [-0.0, 6.78, 42.44], [3.92, 6.78, 42.44], [3.92, 2.25, 41.73], [-0.0, 2.25, 41.73], [-1.96, 5.64, 41.73], [1.96, 5.64, 41.73], [3.92, 2.24, 39.4], [-0.0, 2.24, 39.4], [-1.96, 5.64, 39.4], [1.96, 5.64, 39.4], [3.92, 4.51, 38.69], [-0.0, 4.51, 38.69], [1.96, 1.11, 38.69], [5.88, 1.11, 38.69], [3.92, 4.51, 36.35], [-0.0, 4.51, 36.35], [1.96, 1.11, 36.35], [5.88, 1.11, 36.35], [3.92, 2.25, 35.64], [-0.0, 2.25, 35.64], [-1.96, 5.64, 35.64], [1.96, 5.64, 35.64], [3.92, 2.24, 33.31], [-0.0, 2.24, 33.31], [-1.96, 5.64, 33.31], [1.96, 5.64, 33.31], [5.88, 3.38, 32.59], [1.96, 3.38, 32.59], [-0.0, 6.78, 32.59], [3.92, 6.78, 32.59], [5.88, 3.4, 30.23], [1.96, 3.38, 30.33], [-0.02, 6.77, 30.23], [3.94, 6.77, 30.23], [3.88, 2.27, 29.59], [0.04, 2.27, 29.59], [-1.96, 5.64, 29.41], [1.96, 5.6, 29.59], [3.83, 2.3, 27.28], [0.09, 2.31, 27.29], [-1.97, 5.65, 26.99], [1.96, 5.54, 27.28], [3.88, 4.49, 26.31], [0.04, 4.49, 26.31], [1.96, 1.17, 26.31], [5.88, 1.12, 27.12], [5.89, 1.12, 24.94]], "largest_force_eV_per_A": 0.055}, "notes_on_the_results": {"warnings": ["ZnS's bare levels, and so the dipole, are those of its partly filled plane, and may be far from a real surface's. So may the line-up, where the crystals hardly bond.", "The joined cell has rearranged, moving an atom of O in La₂O₃ by 1.5 Å, and another search could end elsewhere.", "Alone, the slab of ZnS has rearranged, moving an atom of S by 2.4 Å. Its bare levels are that slab's, and the work is measured against it."]}, "run_times": ["structure search with the learned potential PET-MAD and D3 (124 atoms): 323 s on 16 vCPUs (AMD EPYC).", "r²SCAN+rVV10 potentials and edges of a bulk crystal in our DFT code, 2 runs (5 to 8 atoms): 6 to 7 s each on 16 vCPUs (AMD EPYC).", "HSE06 band edges of a bulk crystal in our DFT code, 2 runs (5 to 8 atoms): 7 to 20 s each on 16 vCPUs (AMD EPYC, Intel Xeon).", "r²SCAN+rVV10 relaxation of a slab in our DFT code, 5 runs (60 to 124 atoms): 39 to 431 s each on 16 vCPUs (AMD EPYC).", "r²SCAN+rVV10 single point of a slab in our DFT code, 5 runs (60 to 124 atoms): 18 to 264 s each on 16 vCPUs (AMD EPYC)."]}